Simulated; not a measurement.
{"material": "P2₁/m MoTe₂(001) on I4₁/amd HfSiO₄(100)", "family": "metals on semiconductors and insulators", "design": {"substrate": "HfSiO4", "film": "MoTe2 P2_1/m", "fit": 1}, "method": "One abrupt interface between two stoichiometric slabs in vacuum, at 0 K, with the film strained to the substrate. Indices are on the axes of each space group's standard setting. Each crystal was relaxed beforehand in r²SCAN+rVV10 in VASP. The learned potential PET-MAD ranked its faces and endings, and with D3 chose the arrangement, and but for magnetic metals and some other magnets set the film's thinning and inner displacements and each slab's far face, which DFT holds as they are. r²SCAN+rVV10 in our DFT code (PAW, 480 eV, dipole correction) relaxed up to 6 Å on each side of the interface, and the same atoms of each slab alone, for up to three pairs of endings. The values are those of the pair with the highest work of separation less the cost of its two cuts, which is the potential's less what the bare slabs gain in DFT. Band edges are those of the unstrained bulk crystals in HSE06, plus any spin–orbit shift from r²SCAN in VASP, lined up by the atoms' potentials in each slab's middle, and followed to the interface along any field there.", "check_against_measurements": {"summary": "The barriers were compared with published measurements on 249 pairs, whatever face was measured and with a pair's two barriers related by its measured gap, and were 0.45 eV off for electrons and 0.53 for holes (root mean square), with the largest misses on wide gaps. Their differences between two substrates under one metal beat predicting none, though for electrons only narrowly without the gaps of over 5 eV, but those between two metals on one substrate didn't: they were 0.44 eV off against 0.38, though 70% of those measured at 0.2 eV or more had the right sign. The works were compared with those of 62 pairs, mostly from liquid drops on ceramics or glass and then raised by 28% (the median by which the solid metals' calculated surface energies exceed their liquids' measured surface tensions), and were 0.76 J/m² too high on average, most of all on nitrides, SiC and diamond, and their differences were worse than predicting none (1.04 against 0.54 J/m²). The dipole is unchecked. Where two metals' barriers were calculated to differ by 0.65 eV or more, the measured difference was typically a third of that, so a ranking of metals is the calculation's, and may not hold in real contacts. The 25 electron barriers that were calculated at 0.6 eV or less, with 1.5 eV or more for holes, were 0.5 eV too low on average. About a fifth of the library was added after this comparison: most of its magnets, ordered alloys and semimetals, every crystal of over 24 atoms, and those with Pr, Nd or a noble gas. Eleven electron barriers with those metals, seven of them Cr's, were then 0.77 eV off, or 0.43 without Cr on BN, which was 2.2 eV too low. Three more were stopped unfinished.", "properties": {"electron barrier": {"bar": "missed, with an error in a change of substrate of 0.63 eV, against a bar of 0.40 and 1.31 for predicting no change", "least_change_taken_as_resolved": "0.65 eV"}, "hole barrier": {"bar": "missed, with an error in a change of substrate of 0.80 eV, against a bar of 0.40 and 1.71 for predicting no change", "least_change_taken_as_resolved": "0.8 eV"}}, "failed": {"a barrier's change between two metals on one substrate": "an error of 0.44 eV, against a bar of 0.40 and 0.38 for predicting no change", "work of separation": "an error in a change of 1.04 J/m², against a bar of 0.45 and 0.54 for predicting no change"}}, "known_limit": "Against measurements of liquid metals on crystals with a gap, this method's works of separation did worse than predicting no change. They are those of ideal, clean faces, and can be many times the measured ones, above all on diamond, SiC and nitrides.", "warnings": ["Nothing tests how far the two crystals would react in time, or whether this interface could be grown. Other faces, endings or oxygen contents can give very different values."], "caution": "Some of these results are doubtful; see the notes after them.", "substrate": {"formula": "HfSiO4", "space_group": "I4_1/amd", "lattice_lengths_A": [6.557, 6.557, 5.963], "face": "(100)", "cells_in_the_ending": 1, "outer_planes_before_relaxing": "O₂, Hf₂Si₂O₄ at 1.2 Å, O₂ at 2.4 Å", "on_the_relaxed_bare_face": "each element's outermost atom lies at a depth of 0.0 Å for O, 1.1 Å for Si and 1.2 Å for Hf", "hse06_gap_eV": 7.29, "r2scan_rvv10_gap_without_spin_orbit_coupling_eV": 6.06, "spin_orbit_coupling_included": true, "bare_ionisation_energy_eV": 9.15, "bare_electron_affinity_eV": 1.86}, "film": {"formula": "MoTe2", "space_group": "P2_1/m", "lattice_lengths_A": [6.331, 3.497, 14.167], "face": "(001)", "cells_in_the_ending": 1, "outer_planes_before_relaxing": "Te, Te at 0.6 Å, Mo₂ at 2.1 Å", "on_the_relaxed_bare_face": "each element's outermost atom lies at a depth of 0.0 Å for Te and 1.9 Å for Mo", "note": "The lattice lengths are the unstrained crystal's, and the bare levels the strained film's.", "bare_work_function_eV": 4.69}, "fit": "5 cells of MoTe₂(001) on 3 of HfSiO₄(100), with [100] along [010], in 117.3 Å² and 276 atoms; the film is strained by +3.6% and +2.3% in the plane and −3.8% along its normal", "values": {"electron_barrier_eV": 2.87, "hole_barrier_eV": 4.42, "work_of_separation_J_per_m2": 0.32, "shortest_distance_across_A": 3.07, "interface_dipole_eV": -0.04}, "standard_errors": {"electron_barrier_eV": 0.01, "hole_barrier_eV": 0.01, "interface_dipole_eV": 0.01, "shortest_distance_across_A": 0.01}, "definitions": {"electron_barrier_eV": "The substrate's conduction edge less the Fermi level.", "hole_barrier_eV": "The Fermi level less the substrate's valence edge.", "work_of_separation_J_per_m2": "The energy to part the interface into two relaxed slabs, with the film still strained.", "shortest_distance_across_A": "The shortest distance between an atom of the substrate and one of the film.", "interface_dipole_eV": "How far joining raises the film's levels against the substrate's, from where a common vacuum level puts them.", "standard_errors": "Rough allowances for tied endings, a field in a slab, charge in r²SCAN's bands or a semimetal's gap on the k-mesh. They aren't statistical, and leave out the method's own error."}, "search": ["the learned potential PET-MAD, with D3's dispersion, relaxed 32 placings of 2 pairs of endings, and has a work of separation of 0.35 J/m² for this one", "HfSiO₄ ends, before relaxing and in one cell of its face, in O₂, Hf₂Si₂O₄ at 1.2 Å, O₂ at 2.4 Å", "MoTe₂ ends, before relaxing and in one cell of its face, in Te, Te at 0.6 Å, Mo₂ at 2.1 Å"], "other_endings": ["in the same DFT with MoTe₂ ending in another arrangement of the same planes, which ranks 0.00 J/m² behind: electron barrier 2.85 eV, hole barrier 4.44 eV, dipole −0.02 eV and work of separation 0.32 J/m², with a bare work function of 4.70 eV for MoTe₂ and Te–O nearest across (its joined cell's furthest atom, of Te, moved 0.75 Å)", "another pair of endings ties with the first, in this ranking or in the potential's alone, so its values could have come first"], "bonding": "shortest distance across 3.07 Å (Te–O, the film's atom first); contacts within 1.17 times their covalent radii and 0.7 Å of both atoms' shortest: none", "structure": {"cell_A": [[0.0, 6.557, 0.0], [-17.888, 0.0, 0.0], [0.0, 0.0, 46.08]], "symbols": "O O Hf Hf Si Si O O O O O O O O Hf Hf Si Si O O O O O O O O Hf Hf Si Si O O O O O O O O Hf Hf Si Si O O O O O O O O Hf Hf Si Si O O O O O O O O Hf Hf Si Si O O O O O O O O Hf Hf Si Si O O O O O O O O Hf Hf Si Si O O O O O O O O Hf Hf Si Si O O O O O O O O Hf Hf Si Si O O O O O O O O Hf Hf Si Si O O O O O O O O Hf Hf Si Si O O O O O O O O Hf Hf Si Si O O O O O O O O Hf Hf Si Si O O O O O O O O Hf Hf Si Si O O O O O O O O Hf Hf Si Si O O O O O O O O Hf Hf Si Si O O O O O O O O Hf Hf Si Si O O O O O O Te Te Mo Mo Te Te Te Te Mo Mo Te Te Te Te Mo Mo Te Te Te Te Mo Mo Te Te Te Te Mo Mo Te Te Te Te Mo Mo Te Te Te Te Mo Mo Te Te Te Te Mo Mo Te Te Te Te Mo Mo Te Te Te Te Mo Mo Te Te", "substrate_atoms": 216, "positions_from_the_learned_potential_A": [[-7.2, 3.28, 7.14], [-6.21, 0.0, 7.14], [-10.51, 6.56, 8.37], [-8.87, 3.28, 8.37], [-11.96, 3.28, 8.2], [-7.42, 6.55, 8.2], [-10.82, 2.09, 8.19], [-8.56, 1.18, 8.19], [-10.82, 4.46, 8.19], [-8.56, 5.37, 8.19], [-6.44, 6.56, 9.54], [-6.98, 3.28, 9.54], [-10.04, 6.56, 10.39], [-9.34, 3.28, 10.39], [-7.43, 3.28, 11.6], [-11.95, 6.56, 11.6], [-8.95, 6.56, 11.6], [-10.43, 3.28, 11.6], [-7.88, 5.34, 11.61], [-11.5, 4.49, 11.61], [-7.88, 1.21, 11.61], [-11.5, 2.06, 11.61], [-9.36, 3.28, 12.82], [-10.02, 6.56, 12.82], [-7.04, 3.28, 13.67], [-6.38, 6.56, 13.67], [-10.43, 6.56, 14.88], [-8.94, 3.28, 14.88], [-11.92, 3.28, 14.88], [-7.45, 6.56, 14.88], [-10.85, 2.07, 14.88], [-8.53, 1.21, 14.88], [-10.85, 4.49, 14.88], [-8.53, 5.34, 14.88], [-6.38, 0.0, 16.1], [-7.04, 3.28, 16.1], [-10.02, 6.56, 16.95], [-9.36, 3.28, 16.95], [-7.45, 3.28, 18.16], [-11.92, 6.56, 18.16], [-8.94, 6.56, 18.16], [-10.43, 3.28, 18.16], [-7.87, 5.34, 18.16], [-11.51, 4.49, 18.16], [-7.87, 1.21, 18.16], [-11.51, 2.07, 18.16], [-9.36, 3.28, 19.38], [-10.02, 6.56, 19.38], [-7.04, 3.28, 20.23], [-6.38, 6.56, 20.23], [-10.41, 6.56, 21.43], [-8.97, 3.28, 21.43], [-11.93, 3.28, 21.44], [-7.45, 6.55, 21.43], [-10.86, 2.06, 21.45], [-8.52, 1.21, 21.45], [-10.86, 4.49, 21.44], [-8.52, 5.34, 21.44], [-6.36, 6.55, 22.66], [-7.06, 3.27, 22.65], [-9.97, 6.53, 23.51], [-9.41, 3.29, 23.5], [-7.51, 3.26, 24.66], [-11.87, 0.0, 24.66], [-8.98, 6.55, 24.84], [-10.4, 3.27, 24.83], [-7.85, 5.35, 24.89], [-11.53, 4.47, 24.87], [-7.83, 1.17, 24.83], [-11.55, 2.09, 24.83], [-9.2, 3.21, 25.9], [-10.18, 0.03, 25.91], [-1.24, 3.28, 7.14], [-0.25, 0.0, 7.14], [-4.54, 6.56, 8.37], [-2.91, 3.28, 8.37], [-6.0, 3.28, 8.2], [-1.46, 6.55, 8.2], [-4.85, 2.09, 8.19], [-2.6, 1.18, 8.19], [-4.85, 4.46, 8.19], [-2.6, 5.37, 8.19], [-0.48, 6.56, 9.54], [-1.02, 3.28, 9.54], [-4.08, 6.56, 10.39], [-3.38, 3.28, 10.39], [-1.47, 3.28, 11.6], [-5.98, 6.56, 11.6], [-2.99, 6.56, 11.6], [-4.46, 3.28, 11.6], [-1.92, 5.34, 11.61], [-5.53, 4.49, 11.61], [-1.92, 1.21, 11.61], [-5.54, 2.06, 11.61], [-3.4, 3.28, 12.82], [-4.06, 6.56, 12.82], [-1.08, 3.28, 13.67], [-0.41, 6.56, 13.67], [-4.47, 6.56, 14.88], [-2.98, 3.28, 14.88], [-5.96, 3.28, 14.88], [-1.49, 6.56, 14.88], [-4.89, 2.07, 14.88], [-2.57, 1.21, 14.88], [-4.89, 4.49, 14.88], [-2.57, 5.34, 14.88], [-0.41, 0.0, 16.1], [-1.08, 3.28, 16.1], [-4.06, 6.56, 16.95], [-3.4, 3.28, 16.95], [-1.49, 3.28, 18.16], [-5.96, 6.56, 18.16], [-2.98, 6.56, 18.16], [-4.47, 3.28, 18.16], [-1.9, 5.34, 18.16], [-5.55, 4.49, 18.16], [-1.9, 1.21, 18.16], [-5.55, 2.07, 18.16], [-3.4, 3.28, 19.38], [-4.06, 6.56, 19.38], [-1.08, 3.28, 20.23], [-0.41, 6.56, 20.23], [-4.45, 6.56, 21.43], [-3.0, 3.28, 21.43], [-5.97, 3.28, 21.43], [-1.48, 6.56, 21.44], [-4.9, 2.06, 21.44], [-2.55, 1.21, 21.44], [-4.9, 4.49, 21.45], [-2.55, 5.34, 21.45], [-0.4, 0.01, 22.66], [-1.09, 3.28, 22.66], [-4.0, 0.01, 23.51], [-3.44, 3.26, 23.5], [-1.56, 3.28, 24.66], [-5.91, 6.54, 24.66], [-3.02, 6.55, 24.84], [-4.44, 3.26, 24.82], [-1.88, 5.37, 24.84], [-5.58, 4.45, 24.79], [-1.88, 1.18, 24.87], [-5.59, 2.08, 24.86], [-3.27, 3.27, 25.91], [-4.21, 6.53, 25.92], [-13.17, 3.28, 7.14], [-12.18, 0.0, 7.14], [-16.47, 6.56, 8.37], [-14.84, 3.28, 8.37], [-0.04, 3.28, 8.2], [-13.38, 6.55, 8.2], [-16.78, 2.09, 8.19], [-14.53, 1.18, 8.19], [-16.78, 4.46, 8.19], [-14.53, 5.37, 8.19], [-12.4, 6.56, 9.54], [-12.94, 3.28, 9.54], [-16.0, 6.56, 10.39], [-15.3, 3.28, 10.39], [-13.39, 3.28, 11.6], [-0.02, 6.56, 11.6], [-14.92, 6.56, 11.6], [-16.39, 3.28, 11.6], [-13.84, 5.34, 11.61], [-17.46, 4.49, 11.61], [-13.84, 1.21, 11.61], [-17.46, 2.06, 11.61], [-15.32, 3.28, 12.82], [-15.98, 6.56, 12.82], [-13.0, 3.28, 13.67], [-12.34, 6.56, 13.67], [-16.4, 6.56, 14.88], [-14.91, 3.28, 14.88], [-17.89, 3.28, 14.88], [-13.42, 6.56, 14.88], [-16.81, 2.07, 14.88], [-14.49, 1.21, 14.88], [-16.81, 4.49, 14.88], [-14.49, 5.34, 14.88], [-12.34, 0.0, 16.1], [-13.0, 3.28, 16.1], [-15.98, 6.56, 16.95], [-15.32, 3.28, 16.95], [-13.42, 3.28, 18.16], [0.0, 6.56, 18.16], [-14.91, 6.56, 18.16], [-16.4, 3.28, 18.16], [-13.83, 5.34, 18.16], [-17.47, 4.49, 18.16], [-13.83, 1.21, 18.16], [-17.47, 2.07, 18.16], [-15.32, 3.28, 19.38], [-15.98, 6.56, 19.38], [-13.0, 3.28, 20.23], [-12.34, 6.56, 20.23], [-16.38, 0.0, 21.43], [-14.93, 3.28, 21.43], [-0.01, 3.28, 21.44], [-13.41, 0.0, 21.44], [-16.82, 2.07, 21.44], [-14.48, 1.22, 21.45], [-16.83, 4.5, 21.45], [-14.48, 5.35, 21.45], [-12.32, 0.0, 22.66], [-13.02, 3.29, 22.66], [-15.93, 0.01, 23.51], [-15.37, 3.29, 23.51], [-13.47, 3.29, 24.67], [-17.83, 0.01, 24.67], [-14.94, 0.02, 24.83], [-16.36, 3.29, 24.84], [-13.8, 5.38, 24.83], [-17.5, 4.48, 24.87], [-13.8, 1.2, 24.85], [-17.51, 2.11, 24.85], [-15.17, 3.29, 25.92], [-16.13, 0.04, 25.91], [-2.28, 0.9, 38.94], [-0.49, 4.15, 38.36], [-0.49, 1.6, 37.03], [-2.28, 5.76, 36.85], [-2.28, 3.21, 35.57], [-0.49, 6.44, 34.95], [-0.5, 3.65, 32.24], [-2.31, 0.49, 31.61], [-2.38, 3.05, 30.36], [-0.41, 5.45, 30.27], [-0.47, 1.46, 28.93], [-2.25, 4.83, 28.37], [-5.86, 0.9, 38.94], [-4.07, 4.15, 38.36], [-4.07, 1.6, 37.03], [-5.86, 5.76, 36.85], [-5.86, 3.21, 35.57], [-4.07, 6.44, 34.95], [-4.09, 3.74, 32.3], [-5.87, 0.52, 31.69], [-5.88, 3.05, 30.38], [-4.15, 5.45, 30.2], [-4.1, 1.45, 28.88], [-5.87, 4.73, 28.26], [-9.43, 0.9, 38.94], [-7.64, 4.15, 38.36], [-7.64, 1.6, 37.03], [-9.43, 5.76, 36.85], [-9.44, 3.21, 35.57], [-7.64, 6.44, 34.95], [-7.64, 3.74, 32.31], [-9.43, 0.49, 31.62], [-9.36, 3.06, 30.36], [-7.57, 5.46, 30.22], [-7.63, 1.45, 28.84], [-9.44, 4.83, 28.38], [-13.01, 0.9, 38.94], [-11.22, 4.15, 38.36], [-11.22, 1.6, 37.03], [-13.01, 5.76, 36.85], [-13.02, 3.21, 35.57], [-11.22, 6.44, 34.95], [-11.23, 3.68, 32.23], [-13.05, 0.5, 31.65], [-13.12, 3.05, 30.37], [-11.29, 5.45, 30.22], [-11.24, 1.48, 28.93], [-13.03, 4.74, 28.27], [-16.59, 0.9, 38.94], [-14.8, 4.15, 38.36], [-14.8, 1.6, 37.03], [-16.59, 5.76, 36.85], [-16.59, 3.21, 35.57], [-14.8, 6.44, 34.95], [-14.79, 3.76, 32.34], [-16.57, 0.5, 31.69], [-16.48, 3.03, 30.39], [-14.82, 5.43, 30.19], [-14.8, 1.43, 28.84], [-16.61, 4.72, 28.32]], "relaxed_positions_A": [[-7.2, 3.28, 7.14], [-6.21, 0.0, 7.14], [-10.51, 6.56, 8.37], [-8.87, 3.28, 8.37], [-11.96, 3.28, 8.2], [-7.42, 6.55, 8.2], [-10.82, 2.09, 8.19], [-8.56, 1.18, 8.19], [-10.82, 4.46, 8.19], [-8.56, 5.37, 8.19], [-6.44, 6.56, 9.54], [-6.98, 3.28, 9.54], [-10.04, 6.56, 10.39], [-9.34, 3.28, 10.39], [-7.43, 3.28, 11.6], [-11.95, 6.56, 11.6], [-8.95, 6.56, 11.6], [-10.43, 3.28, 11.6], [-7.88, 5.34, 11.61], [-11.5, 4.49, 11.61], [-7.88, 1.21, 11.61], [-11.5, 2.06, 11.61], [-9.36, 3.28, 12.82], [-10.02, 6.56, 12.82], [-7.04, 3.28, 13.67], [-6.38, 6.56, 13.67], [-10.43, 6.56, 14.88], [-8.94, 3.28, 14.88], [-11.92, 3.28, 14.88], [-7.45, 6.56, 14.88], [-10.85, 2.07, 14.88], [-8.53, 1.21, 14.88], [-10.85, 4.49, 14.88], [-8.53, 5.34, 14.88], [-6.38, 0.0, 16.1], [-7.04, 3.28, 16.1], [-10.02, 6.56, 16.95], [-9.36, 3.28, 16.95], [-7.45, 3.28, 18.16], [-11.92, 6.56, 18.16], [-8.94, 6.56, 18.16], [-10.43, 3.28, 18.16], [-7.87, 5.34, 18.16], [-11.51, 4.49, 18.16], [-7.87, 1.21, 18.16], [-11.51, 2.07, 18.16], [-9.36, 3.28, 19.38], [-10.02, 6.56, 19.38], [-7.04, 3.28, 20.23], [-6.38, 6.56, 20.23], [-10.41, 6.55, 21.45], [-8.96, 3.28, 21.44], [-11.93, 3.28, 21.44], [-7.44, 6.55, 21.44], [-10.86, 2.06, 21.44], [-8.52, 1.21, 21.44], [-10.86, 4.49, 21.44], [-8.52, 5.34, 21.44], [-6.36, 6.55, 22.66], [-7.06, 3.27, 22.65], [-9.96, 6.54, 23.5], [-9.41, 3.28, 23.49], [-7.5, 3.26, 24.68], [-11.87, -0.0, 24.68], [-8.98, 6.55, 24.84], [-10.4, 3.26, 24.82], [-7.84, 5.35, 24.87], [-11.54, 4.46, 24.85], [-7.83, 1.16, 24.81], [-11.55, 2.09, 24.81], [-9.2, 3.22, 25.88], [-10.19, 0.01, 25.9], [-1.24, 3.28, 7.14], [-0.25, 0.0, 7.14], [-4.54, 6.56, 8.37], [-2.91, 3.28, 8.37], [-6.0, 3.28, 8.2], [-1.46, 6.55, 8.2], [-4.85, 2.09, 8.19], [-2.6, 1.18, 8.19], [-4.85, 4.46, 8.19], [-2.6, 5.37, 8.19], [-0.48, 6.56, 9.54], [-1.02, 3.28, 9.54], [-4.08, 6.56, 10.39], [-3.38, 3.28, 10.39], [-1.47, 3.28, 11.6], [-5.98, 6.56, 11.6], [-2.99, 6.56, 11.6], [-4.46, 3.28, 11.6], [-1.92, 5.34, 11.61], [-5.53, 4.49, 11.61], [-1.92, 1.21, 11.61], [-5.54, 2.06, 11.61], [-3.4, 3.28, 12.82], [-4.06, 6.56, 12.82], [-1.08, 3.28, 13.67], [-0.41, 6.56, 13.67], [-4.47, 6.56, 14.88], [-2.98, 3.28, 14.88], [-5.96, 3.28, 14.88], [-1.49, 6.56, 14.88], [-4.89, 2.07, 14.88], [-2.57, 1.21, 14.88], [-4.89, 4.49, 14.88], [-2.57, 5.34, 14.88], [-0.41, 0.0, 16.1], [-1.08, 3.28, 16.1], [-4.06, 6.56, 16.95], [-3.4, 3.28, 16.95], [-1.49, 3.28, 18.16], [-5.96, 6.56, 18.16], [-2.98, 6.56, 18.16], [-4.47, 3.28, 18.16], [-1.9, 5.34, 18.16], [-5.55, 4.49, 18.16], [-1.9, 1.21, 18.16], [-5.55, 2.07, 18.16], [-3.4, 3.28, 19.38], [-4.06, 6.56, 19.38], [-1.08, 3.28, 20.23], [-0.41, 6.56, 20.23], [-4.45, 6.55, 21.45], [-3.0, 3.28, 21.45], [-5.97, 3.28, 21.44], [-1.48, 6.56, 21.44], [-4.9, 2.06, 21.44], [-2.55, 1.21, 21.44], [-4.9, 4.49, 21.44], [-2.55, 5.34, 21.45], [-0.39, 0.0, 22.66], [-1.1, 3.27, 22.66], [-4.0, 0.01, 23.5], [-3.45, 3.25, 23.49], [-1.55, 3.27, 24.68], [-5.91, 6.54, 24.68], [-3.02, 6.55, 24.83], [-4.44, 3.26, 24.82], [-1.88, 5.36, 24.82], [-5.58, 4.45, 24.79], [-1.87, 1.17, 24.85], [-5.59, 2.08, 24.85], [-3.25, 3.26, 25.89], [-4.22, 6.53, 25.9], [-13.17, 3.28, 7.14], [-12.18, 0.0, 7.14], [-16.47, 6.56, 8.37], [-14.84, 3.28, 8.37], [-0.04, 3.28, 8.2], [-13.38, 6.55, 8.2], [-16.78, 2.09, 8.19], [-14.53, 1.18, 8.19], [-16.78, 4.46, 8.19], [-14.53, 5.37, 8.19], [-12.4, 6.56, 9.54], [-12.94, 3.28, 9.54], [-16.0, 6.56, 10.39], [-15.3, 3.28, 10.39], [-13.39, 3.28, 11.6], [-0.02, 6.56, 11.6], [-14.92, 6.56, 11.6], [-16.39, 3.28, 11.6], [-13.84, 5.34, 11.61], [-17.46, 4.49, 11.61], [-13.84, 1.21, 11.61], [-17.46, 2.06, 11.61], [-15.32, 3.28, 12.82], [-15.98, 6.56, 12.82], [-13.0, 3.28, 13.67], [-12.34, 6.56, 13.67], [-16.4, 6.56, 14.88], [-14.91, 3.28, 14.88], [-17.89, 3.28, 14.88], [-13.42, 6.56, 14.88], [-16.81, 2.07, 14.88], [-14.49, 1.21, 14.88], [-16.81, 4.49, 14.88], [-14.49, 5.34, 14.88], [-12.34, 0.0, 16.1], [-13.0, 3.28, 16.1], [-15.98, 6.56, 16.95], [-15.32, 3.28, 16.95], [-13.42, 3.28, 18.16], [0.0, 6.56, 18.16], [-14.91, 6.56, 18.16], [-16.4, 3.28, 18.16], [-13.83, 5.34, 18.16], [-17.47, 4.49, 18.16], [-13.83, 1.21, 18.16], [-17.47, 2.07, 18.16], [-15.32, 3.28, 19.38], [-15.98, 6.56, 19.38], [-13.0, 3.28, 20.23], [-12.34, 6.56, 20.23], [-16.38, 0.0, 21.45], [-14.93, 3.28, 21.45], [-0.01, 3.28, 21.44], [-13.41, 0.0, 21.44], [-16.82, 2.06, 21.44], [-14.48, 1.22, 21.44], [-16.83, 4.5, 21.45], [-14.48, 5.34, 21.44], [-12.32, -0.0, 22.66], [-13.02, 3.28, 22.66], [-15.93, 0.01, 23.5], [-15.38, 3.27, 23.5], [-13.47, 3.28, 24.69], [-17.83, 0.01, 24.68], [-14.94, 0.01, 24.83], [-16.36, 3.28, 24.84], [-13.8, 5.38, 24.81], [-17.5, 4.47, 24.84], [-13.79, 1.19, 24.85], [-17.51, 2.1, 24.84], [-15.16, 3.29, 25.9], [-16.14, 0.02, 25.9], [-2.29, 1.05, 39.14], [-0.5, 4.3, 38.56], [-0.5, 1.75, 37.23], [-2.29, 5.91, 37.05], [-2.29, 3.35, 35.77], [-0.5, 6.59, 35.15], [-0.51, 3.77, 32.46], [-2.29, 0.57, 31.82], [-2.28, 3.13, 30.52], [-0.49, 5.5, 30.38], [-0.5, 1.5, 28.99], [-2.25, 4.87, 28.45], [-5.86, 1.05, 39.14], [-4.08, 4.3, 38.56], [-4.07, 1.75, 37.23], [-5.87, 5.91, 37.05], [-5.87, 3.35, 35.77], [-4.07, 6.59, 35.15], [-4.08, 3.8, 32.43], [-5.86, 0.57, 31.8], [-5.87, 3.14, 30.53], [-4.06, 5.5, 30.33], [-4.07, 1.52, 29.02], [-5.88, 4.85, 28.43], [-9.44, 1.05, 39.14], [-7.65, 4.3, 38.56], [-7.65, 1.75, 37.23], [-9.44, 5.91, 37.05], [-9.45, 3.35, 35.77], [-7.65, 6.59, 35.15], [-7.65, 3.78, 32.45], [-9.45, 0.57, 31.83], [-9.44, 3.13, 30.54], [-7.66, 5.5, 30.37], [-7.66, 1.51, 29.0], [-9.45, 4.85, 28.47], [-13.02, 1.05, 39.14], [-11.23, 4.3, 38.56], [-11.23, 1.75, 37.23], [-13.02, 5.91, 37.05], [-13.03, 3.35, 35.77], [-11.23, 6.59, 35.15], [-11.23, 3.78, 32.45], [-13.03, 0.57, 31.8], [-13.01, 3.13, 30.53], [-11.24, 5.5, 30.36], [-11.23, 1.52, 29.0], [-13.01, 4.84, 28.42], [-16.6, 1.05, 39.14], [-14.81, 4.3, 38.56], [-14.81, 1.75, 37.23], [-16.6, 5.91, 37.05], [-16.6, 3.35, 35.77], [-14.81, 6.59, 35.15], [-14.81, 3.79, 32.44], [-16.59, 0.55, 31.83], [-16.61, 3.12, 30.55], [-14.82, 5.49, 30.34], [-14.81, 1.5, 29.02], [-16.62, 4.79, 28.46]], "largest_force_eV_per_A": 0.04}, "notes_on_the_results": {"warnings": ["MoTe₂ has few states at its Fermi level, which its faces, strain or doping can therefore move, and it's calculated without spin–orbit coupling."]}, "run_times": ["structure search with the learned potential PET-MAD and D3 (276 atoms): 879 s on 16 vCPUs (AMD EPYC).", "r²SCAN+rVV10 potentials and edges of a bulk crystal in our DFT code (12 atoms): 7 s on 16 vCPUs (AMD EPYC).", "HSE06 band edges of a bulk crystal in our DFT code (12 atoms): 29 s on 16 vCPUs (Intel Xeon).", "r²SCAN+rVV10 relaxation of a slab in our DFT code, 6 runs (60 to 276 atoms): 269 to 3,918 s each on 16 vCPUs (AMD EPYC).", "r²SCAN+rVV10 single point of a slab in our DFT code, 2 runs (276 atoms): 484 to 515 s each on 60 vCPUs (Intel Xeon).", "r²SCAN+rVV10 single point of a slab in our DFT code, 3 runs (60 to 216 atoms): 66 to 384 s each on 16 vCPUs (AMD EPYC)."]}